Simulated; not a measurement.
{"formula": "SnAs4S7", "space_group": "P2_1/m", "property": "effective masses", "method": {"name": "r²SCAN+rVV10 without spin–orbit coupling or phonons, as the bare bands' conductivity masses, averaged over each edge's carriers at 300 K", "program": "The DFT code and BoltzTraP2 26.3.1"}, "notes": ["A carrier's mass is the harmonic mean over directions.", "The distance to the next band is the least at one k-point, among the states within 0.1 eV of the edge.", "Coordinates of k are in the reciprocal axes of the conventional cell."], "caution": "Some of these results are doubtful; see the notes after them.", "structure": {"cell": {"a": 10.969, "b": 3.619, "c": 14.017, "beta": 104.45}, "sites": [["Sn", "2e", 0.1181, 0.25, 0.2802], ["As", "2e", 0.426, 0.25, 0.8906], ["As", "2e", 0.5505, 0.25, 0.6317], ["As", "2e", 0.8319, 0.25, 0.0363], ["As", "2e", 0.8478, 0.25, 0.4785], ["S", "2e", 0.0106, 0.25, 0.6108], ["S", "2e", 0.0341, 0.25, 0.8964], ["S", "2e", 0.2656, 0.25, 0.4627], ["S", "2e", 0.3946, 0.25, 0.0432], ["S", "2e", 0.5569, 0.25, 0.3186], ["S", "2e", 0.7182, 0.25, 0.7611], ["S", "2e", 0.7389, 0.25, 0.1653]], "relaxed_in": "r²SCAN+rVV10", "starting_structure": "a guess, made by putting other elements into another crystal's structure, and relaxing or resizing it with learned potentials"}, "values": {"electron_mass_mₑ": 0.32, "electron_masses_by_direction_mₑ": {"along b": 0.14, "at 2° from the normal to the bc plane": 0.5, "at 2° from c": 2.1}, "electron_density_of_states_mass_mₑ": 0.49, "effective_density_of_conduction_states_at_300_K_per_cm3": 8.5e+18, "conduction_bottom_at": "zone-boundary point k = (0.5, 0, 0)", "distance_to_the_next_conduction_band_eV": 0.1, "hole_mass_mₑ": 0.33, "hole_masses_by_direction_mₑ": {"at 23° from the normal to the bc plane": 0.2, "along b": 0.35, "at 9° from [10−1]": 0.69}, "hole_density_of_states_mass_mₑ": 0.34, "effective_density_of_valence_states_at_300_K_per_cm3": 5e+18, "valence_top_at": "Γ", "distance_to_the_next_valence_band_eV": 0.69}, "ground_state": {"method": "r²SCAN+rVV10", "program": "dft", "energy_above_hull_meV_per_atom": 77, "magnetic_order": "none"}, "notes_on_the_results": {"notes": ["The gap of these bands, 0.15 eV, is well under HSE06's with spin–orbit coupling, 0.49, so a light band's mass is probably too light.", "The remaining notes are on the crystal's structure and ground state.", "In r²SCAN+rVV10, a gap as narrow as this crystal's is often half the real one, or less."], "on_the_method": {"known_error": "These bands' gap is far from HSE06's, which our tests don't cover, and a light band's mass can then be off by a factor of two or more."}}, "run_times": {"this_property": ["r²SCAN+rVV10 single point with band energies, 6 runs (24 atoms, 48 k-points): from 14 s (bands at 32 k-points) to 39 s (bands at 320 k-points) on 16 vCPUs (AMD EPYC), summing to 2.9 min.", "BoltzTraP2, band interpolation and Boltzmann transport (24 atoms, 3 bands, 583 irreducible k-points): 8 s on 4 vCPUs (Intel Xeon).", "Together these used 47 vCPU-minutes."]}}